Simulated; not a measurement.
{"series": "incorporation of an adatom, as the crystal changes (dopant: Ga; face: (001)-2×1; cover: none)", "what_changes": "the crystal", "about": "These values are gathered from the members' own records, and the series may have further members that aren't given here. A pair of members is compared in the methods that have both. The methods disagree on it if two put it in opposite orders, each by more than any stated margin, and it's otherwise too close to tell if one is within that margin. Signs are counted likewise. A percentage is null where the mean size is within the margin. Agreement between methods doesn't show that they're right.", "quantities": [{"quantity": "the incorporation energy, in eV", "methods_and_checks": ["Plane-wave PAW DFT on slabs in the DFT code, with no zero-point terms. A learned potential proposed the structures, r²SCAN+rVV10 converged them, and any other method is a single point on those. This sort of energy hasn't been checked against measurements. RPBE has no dispersion term, so can put a state that dispersion binds, as it does a large adsorbed molecule, far too high. The methods' agreement is therefore also counted without it."], "members": [{"member": "Ge", "r²SCAN+rVV10": 0.03, "HSE06-D3(BJ)": 0.07, "rev-vdW-DF2": 0.07, "RPBE": 0.09}, {"member": "Si", "r²SCAN+rVV10": 0.05, "HSE06-D3(BJ)": 0.11, "rev-vdW-DF2": 0.25, "RPBE": 0.3}], "agreement": {"margin": 0.03, "all methods but RPBE": {"on_each_member's_sign": {"agree": 1, "disagree": 0, "too_close_to_tell": 1}, "on_each_pair's_order": {"agree": 0, "disagree": 0, "too_close_to_tell": 1}}, "all methods": {"on_each_member's_sign": {"agree": 1, "disagree": 0, "too_close_to_tell": 1}, "on_each_pair's_order": {"agree": 0, "disagree": 0, "too_close_to_tell": 1}}, "HSE06-D3(BJ) against r²SCAN+rVV10": {"on_each_member's_sign": {"agree": 1, "disagree": 0, "too_close_to_tell": 1}, "on_each_pair's_order": {"agree": 0, "disagree": 0, "too_close_to_tell": 1}, "mean_difference": 0.05, "mean_absolute_difference_as_percent_of_the_mean_size": 125.0, "mean_absolute_difference_in_changes_between_members_as_percent_of_their_mean_size": null}, "rev-vdW-DF2 against r²SCAN+rVV10": {"on_each_member's_sign": {"agree": 1, "disagree": 0, "too_close_to_tell": 1}, "on_each_pair's_order": {"agree": 0, "disagree": 0, "too_close_to_tell": 1}, "mean_difference": 0.12, "mean_absolute_difference_as_percent_of_the_mean_size": 300.0, "mean_absolute_difference_in_changes_between_members_as_percent_of_their_mean_size": null}, "RPBE against r²SCAN+rVV10": {"on_each_member's_sign": {"agree": 1, "disagree": 0, "too_close_to_tell": 1}, "on_each_pair's_order": {"agree": 0, "disagree": 0, "too_close_to_tell": 1}, "mean_difference": 0.155, "mean_absolute_difference_as_percent_of_the_mean_size": 387.5, "mean_absolute_difference_in_changes_between_members_as_percent_of_their_mean_size": null}}}]}